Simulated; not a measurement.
{"material": "Fd-3m LuRh₂(110) on P2₁/m HfSe₃(001)", "family": "metals on semiconductors and insulators", "design": {"substrate": "HfSe3", "film": "LuRh2", "fit": 1}, "method": "One abrupt interface between two stoichiometric slabs in vacuum, at 0 K, with the film strained to the substrate. Indices are on the axes of each space group's standard setting. Each crystal was relaxed beforehand in r²SCAN+rVV10 in VASP. The learned potential PET-MAD ranked its faces and endings, and with D3 chose the arrangement, and but for magnetic metals and some other magnets set the film's thinning and inner displacements and each slab's far face, which DFT holds as they are. r²SCAN+rVV10 in our DFT code (PAW, 480 eV, dipole correction) relaxed up to 6 Å on each side of the interface, and the same atoms of each slab alone, for up to three pairs of endings. The values are those of the pair with the highest work of separation less the cost of its two cuts, which is the potential's less what the bare slabs gain in DFT. Band edges are those of the unstrained bulk crystals in HSE06, plus any spin–orbit shift from r²SCAN in VASP, lined up by the atoms' potentials in each slab's middle, and followed to the interface along any field there.", "check_against_measurements": {"summary": "The barriers were compared with published measurements on 249 pairs, whatever face was measured and with a pair's two barriers related by its measured gap, and were 0.45 eV off for electrons and 0.53 for holes (root mean square), with the largest misses on wide gaps. Their differences between two substrates under one metal beat predicting none, though for electrons only narrowly without the gaps of over 5 eV, but those between two metals on one substrate didn't: they were 0.44 eV off against 0.38, though 70% of those measured at 0.2 eV or more had the right sign. The works were compared with those of 62 pairs, mostly from liquid drops on ceramics or glass and then raised by 28% (the median by which the solid metals' calculated surface energies exceed their liquids' measured surface tensions), and were 0.76 J/m² too high on average, most of all on nitrides, SiC and diamond, and their differences were worse than predicting none (1.04 against 0.54 J/m²). The dipole is unchecked. Where two metals' barriers were calculated to differ by 0.65 eV or more, the measured difference was typically a third of that, so a ranking of metals is the calculation's, and may not hold in real contacts. The 25 electron barriers that were calculated at 0.6 eV or less, with 1.5 eV or more for holes, were 0.5 eV too low on average. About a fifth of the library was added after this comparison: most of its magnets, ordered alloys and semimetals, every crystal of over 24 atoms, and those with Pr, Nd or a noble gas. Eleven electron barriers with those metals, seven of them Cr's, were then 0.77 eV off, or 0.43 without Cr on BN, which was 2.2 eV too low. Three more were stopped unfinished.", "properties": {"electron barrier": {"bar": "missed, with an error in a change of substrate of 0.63 eV, against a bar of 0.40 and 1.31 for predicting no change", "least_change_taken_as_resolved": "0.65 eV"}, "hole barrier": {"bar": "missed, with an error in a change of substrate of 0.80 eV, against a bar of 0.40 and 1.71 for predicting no change", "least_change_taken_as_resolved": "0.8 eV"}}, "failed": {"a barrier's change between two metals on one substrate": "an error of 0.44 eV, against a bar of 0.40 and 0.38 for predicting no change", "work of separation": "an error in a change of 1.04 J/m², against a bar of 0.45 and 0.54 for predicting no change"}}, "known_limit": "Against measurements of liquid metals on crystals with a gap, this method's works of separation did worse than predicting no change. They are those of ideal, clean faces, and can be many times the measured ones, above all on diamond, SiC and nitrides. Where our DFT code holds a lanthanide's 4f shell in the core, it uses pslibrary's PAW files with an added f projector. That projector was set by agreement with VASP, so a repeat in VASP isn't wholly independent.", "warnings": ["The 4f electrons of Lu are held in the core, as for a trivalent atom, by pslibrary's PAW files with an added f projector that was set by agreement with VASP.", "Nothing tests how far the two crystals would react in time, or whether this interface could be grown. Other faces, endings or oxygen contents can give very different values."], "caution": "Some of these results are doubtful; see the notes after them.", "substrate": {"formula": "HfSe3", "space_group": "P2_1/m", "lattice_lengths_A": [5.377, 3.723, 9.495], "face": "(001)", "cells_in_the_ending": 1, "outer_planes_before_relaxing": "Se₂, Hf at 1.6 Å, Se at 2.6 Å", "on_the_relaxed_bare_face": "each element's outermost atom lies at a depth of 0.0 Å for Se and 1.6 Å for Hf", "hse06_gap_eV": 0.83, "r2scan_rvv10_gap_without_spin_orbit_coupling_eV": 0.45, "spin_orbit_coupling_included": true, "bare_ionisation_energy_eV": 5.64, "bare_electron_affinity_eV": 4.81}, "film": {"formula": "LuRh2", "space_group": "Fd-3m", "lattice_lengths_A": [7.389, 7.389, 7.389], "face": "(110)", "cells_in_the_ending": 1, "outer_planes_before_relaxing": "Rh, Lu₂Rh₂ at 1.3 Å, Rh₂ at 2.6 Å (the cut goes through a plane of Rh₂, and leaves it partly filled, with Rh)", "on_the_relaxed_bare_face": "each element's outermost atom lies at a depth of 0.0 Å for Rh and 1.0 Å for Lu", "note": "The lattice lengths are the unstrained crystal's, and the bare levels the strained film's.", "bare_work_function_eV": 4.12}, "fit": "1 cell of LuRh₂(110) on 2 of HfSe₃(001), with [1-10] along [100], in 40.0 Å² and 78 atoms; the film is strained by +2.9% and +0.8% in the plane and −1.2% along its normal", "values": {"electron_barrier_eV": 0.01, "hole_barrier_eV": 0.81, "work_of_separation_J_per_m2": 1.97, "shortest_distance_across_A": 2.54, "interface_dipole_eV": -0.7}, "standard_errors": {"work_of_separation_J_per_m2": 0.01, "electron_barrier_eV": 0.2, "hole_barrier_eV": 0.2, "interface_dipole_eV": 0.22, "shortest_distance_across_A": 0.04}, "definitions": {"electron_barrier_eV": "The substrate's conduction edge less the Fermi level.", "hole_barrier_eV": "The Fermi level less the substrate's valence edge.", "work_of_separation_J_per_m2": "The energy to part the interface into two relaxed slabs, with the film still strained.", "shortest_distance_across_A": "The shortest distance between an atom of the substrate and one of the film.", "interface_dipole_eV": "How far joining raises the film's levels against the substrate's, from where a common vacuum level puts them.", "standard_errors": "Rough allowances for tied endings, a field in a slab, charge in r²SCAN's bands or a semimetal's gap on the k-mesh. They aren't statistical, and leave out the method's own error."}, "search": ["the learned potential PET-MAD, with D3's dispersion, relaxed 30 placings of 3 pairs of endings, and has a work of separation of 2.14 J/m² for this one", "HfSe₃ ends, before relaxing and in one cell of its face, in Se₂, Hf at 1.6 Å, Se at 2.6 Å", "LuRh₂ ends, before relaxing and in one cell of its face, in Rh, Lu₂Rh₂ at 1.3 Å, Rh₂ at 2.6 Å (the cut goes through a plane of Rh₂, and leaves it partly filled, with Rh)"], "other_endings": ["in the same DFT with LuRh₂ ending in Rh₂, Lu₂Rh₂ at 1.3 Å, Rh₂ at 2.6 Å, which ranks 0.02 J/m² behind: electron barrier 0.03 eV, hole barrier 0.79 eV, dipole −0.53 eV and work of separation 1.98 J/m², with a bare work function of 4.31 eV for LuRh₂ and Rh–Se nearest across (its joined cell's furthest atom, of Se, moved 0.45 Å; less sure, for charge in r²SCAN's own bands)", "in the same DFT with LuRh₂ ending in Lu₂Rh₂, Rh₂ at 1.3 Å, Lu₂Rh₂ at 2.6 Å, which ranks 0.13 J/m² behind: electron barrier 0.03 eV, hole barrier 0.80 eV, dipole −1.09 eV and work of separation 1.88 J/m², with a bare work function of 3.75 eV for LuRh₂ and Rh–Se nearest across (its joined cell's furthest atom, of Lu, moved 0.25 Å; less sure, for charge in r²SCAN's own bands)", "another pair of endings ties with the first, in this ranking or in the potential's alone, so its values could have come first"], "bonding": "shortest distance across 2.54 Å (Rh–Se, the film's atom first); contacts within 1.17 times their covalent radii and 0.7 Å of both atoms' shortest: Rh–Se 15.0 per nm² at 2.54–2.65 Å, Rh–Hf 2.5 per nm² at 2.74 Å, Lu–Se 10.0 per nm² at 2.89–2.95 Å", "structure": {"cell_A": [[0.0, 5.377, 0.0], [-7.446, 0.0, 0.0], [0.0, 0.0, 51.84]], "symbols": "Se Se Hf Se Se Hf Se Se Se Se Hf Se Se Hf Se Se Se Se Hf Se Se Hf Se Se Se Se Hf Se Se Hf Se Se Se Se Hf Se Se Hf Se Se Se Se Hf Se Se Hf Se Se Rh Lu Lu Rh Rh Rh Rh Lu Lu Rh Rh Rh Rh Lu Lu Rh Rh Rh Rh Lu Lu Rh Rh Rh Rh Lu Lu Rh Rh Rh", "substrate_atoms": 48, "positions_from_the_learned_potential_A": [[-2.79, 5.16, 6.53], [-2.8, 2.14, 6.55], [-0.93, 0.96, 8.15], [-0.93, 3.65, 9.14], [-2.79, 0.96, 10.12], [-2.79, 3.65, 11.11], [-0.93, 2.45, 12.7], [-0.93, 4.82, 12.74], [-2.79, 1.01, 15.95], [-2.79, 3.38, 15.98], [-0.93, 2.18, 17.58], [-0.93, 4.88, 18.55], [-2.79, 2.18, 19.54], [-2.79, 4.88, 20.52], [-0.93, 3.68, 22.12], [-0.93, 0.67, 22.15], [-2.79, 2.24, 25.36], [-2.79, 4.61, 25.39], [-0.93, 3.42, 26.99], [-0.96, 0.73, 27.98], [-2.79, 3.42, 28.96], [-2.77, 0.73, 29.96], [-0.98, 4.76, 31.51], [-0.97, 2.1, 31.51], [-6.51, 5.16, 6.53], [-6.52, 2.14, 6.55], [-4.66, 0.96, 8.15], [-4.65, 3.65, 9.14], [-6.52, 0.96, 10.12], [-6.52, 3.65, 11.11], [-4.65, 2.45, 12.7], [-4.65, 4.82, 12.74], [-6.52, 1.01, 15.95], [-6.52, 3.38, 15.98], [-4.65, 2.18, 17.58], [-4.65, 4.88, 18.55], [-6.52, 2.18, 19.54], [-6.52, 4.88, 20.52], [-4.65, 3.68, 22.12], [-4.65, 0.67, 22.15], [-6.52, 2.24, 25.36], [-6.52, 4.61, 25.39], [-4.65, 3.42, 26.99], [-4.64, 0.73, 28.01], [-6.51, 3.42, 28.97], [-6.55, 0.73, 29.9], [-4.6, 4.77, 31.61], [-4.53, 2.12, 31.59], [-6.19, 0.8, 45.31], [-3.71, 0.8, 44.16], [-5.75, 3.48, 44.28], [-0.89, 4.84, 44.06], [-0.89, 2.14, 44.07], [-2.86, 3.49, 43.1], [-6.52, 0.8, 42.84], [-0.02, 3.49, 41.64], [-1.82, 0.8, 41.64], [-4.64, 2.16, 41.65], [-4.64, 4.82, 41.65], [-6.46, 0.8, 40.32], [-2.73, 3.49, 40.44], [-3.71, 0.81, 39.08], [-5.53, 3.49, 39.08], [-0.9, 4.83, 39.08], [-0.9, 2.15, 39.08], [-2.8, 3.49, 37.81], [-6.47, 0.8, 37.79], [-0.01, 3.5, 36.56], [-1.8, 0.81, 36.54], [-4.65, 2.16, 36.44], [-4.62, 4.85, 36.45], [-6.54, 0.78, 35.28], [-2.76, 3.49, 35.19], [-3.55, 0.78, 33.94], [-5.69, 3.47, 33.95], [-0.88, 4.81, 33.99], [-0.9, 2.14, 34.02], [-6.4, 0.83, 32.63]], "relaxed_positions_A": [[-2.79, 5.16, 6.53], [-2.8, 2.14, 6.55], [-0.93, 0.96, 8.15], [-0.93, 3.65, 9.14], [-2.79, 0.96, 10.12], [-2.79, 3.65, 11.11], [-0.93, 2.45, 12.7], [-0.93, 4.82, 12.74], [-2.79, 1.01, 15.95], [-2.79, 3.38, 15.98], [-0.93, 2.18, 17.58], [-0.93, 4.88, 18.55], [-2.79, 2.18, 19.54], [-2.79, 4.88, 20.52], [-0.93, 3.68, 22.12], [-0.93, 0.67, 22.15], [-2.79, 2.24, 25.36], [-2.79, 4.61, 25.39], [-0.93, 3.42, 26.99], [-0.96, 0.73, 27.97], [-2.78, 3.42, 28.96], [-2.75, 0.73, 29.98], [-0.97, 4.75, 31.5], [-0.98, 2.1, 31.49], [-6.51, 5.16, 6.53], [-6.52, 2.14, 6.55], [-4.66, 0.96, 8.15], [-4.65, 3.65, 9.14], [-6.52, 0.96, 10.12], [-6.52, 3.65, 11.11], [-4.65, 2.45, 12.7], [-4.65, 4.82, 12.74], [-6.52, 1.01, 15.95], [-6.52, 3.38, 15.98], [-4.65, 2.18, 17.58], [-4.65, 4.88, 18.55], [-6.52, 2.18, 19.54], [-6.52, 4.88, 20.52], [-4.65, 3.68, 22.12], [-4.65, 0.67, 22.15], [-6.52, 2.24, 25.36], [-6.52, 4.61, 25.39], [-4.65, 3.42, 26.99], [-4.64, 0.73, 28.0], [-6.51, 3.42, 28.95], [-6.55, 0.74, 29.91], [-4.6, 4.77, 31.58], [-4.58, 2.1, 31.57], [-6.23, 0.77, 45.31], [-3.75, 0.77, 44.15], [-5.8, 3.45, 44.28], [-0.94, 4.8, 44.06], [-0.94, 2.11, 44.06], [-2.9, 3.46, 43.1], [-6.56, 0.77, 42.84], [-0.06, 3.46, 41.63], [-1.86, 0.77, 41.63], [-4.68, 2.13, 41.65], [-4.68, 4.79, 41.65], [-6.51, 0.77, 40.32], [-2.78, 3.46, 40.44], [-3.75, 0.77, 39.08], [-5.58, 3.46, 39.08], [-0.94, 4.8, 39.08], [-0.94, 2.12, 39.07], [-2.83, 3.46, 37.81], [-6.53, 0.77, 37.8], [-0.05, 3.46, 36.55], [-1.82, 0.77, 36.53], [-4.69, 2.12, 36.46], [-4.69, 4.79, 36.46], [-6.55, 0.77, 35.29], [-2.79, 3.46, 35.25], [-3.59, 0.76, 33.93], [-5.73, 3.45, 33.93], [-0.94, 4.78, 34.04], [-0.95, 2.12, 34.04], [-6.48, 0.77, 32.65]], "largest_force_eV_per_A": 0.037}, "notes_on_the_results": {"warnings": ["The Fermi level has reached r²SCAN's own conduction band, whose carriers hold it back, so the barriers are less sure. The edges are read just behind the relaxed atoms."]}, "run_times": ["structure search with the learned potential PET-MAD and D3 (78 atoms): 178 s on 16 vCPUs (AMD EPYC).", "r²SCAN+rVV10 potentials and edges of a bulk crystal in our DFT code (8 atoms): 6 s on 16 vCPUs (AMD EPYC).", "HSE06 band edges of a bulk crystal in our DFT code (8 atoms): 15 s on 16 vCPUs (AMD EPYC).", "r²SCAN+rVV10 relaxation of a slab in our DFT code, 6 runs (30 to 78 atoms): 77 to 1,576 s each on 16 vCPUs (AMD EPYC, Intel Xeon).", "r²SCAN+rVV10 single point of a slab in our DFT code, 6 runs (30 to 78 atoms): 66 to 1,165 s each on 16 vCPUs (AMD EPYC, Intel Xeon).", "r²SCAN+rVV10 relaxation of a slab in our DFT code (48 atoms): 37 s on 16 vCPUs (AMD EPYC).", "r²SCAN+rVV10 single point of a slab in our DFT code (48 atoms): 47 s on 16 vCPUs (AMD EPYC)."]}